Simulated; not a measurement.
{"material": "P2₁/c La₂SiO₅(100) on Pnma YF₃(101)", "family": "junctions of semiconductors and insulators", "design": {"substrate": "YF3", "film": "La2SiO5", "fit": 1}, "method": "One abrupt interface between two stoichiometric slabs in vacuum, at 0 K, with the film strained to the substrate. Indices are on the axes of each space group's standard setting. Each crystal was relaxed beforehand in r²SCAN+rVV10 in VASP. The learned potential PET-MAD ranked its faces and endings, and with D3 chose the arrangement, and but for magnetic metals and some other magnets set the film's thinning and inner displacements and each slab's far face, which DFT holds as they are. r²SCAN+rVV10 in our DFT code (PAW, 480 eV, dipole correction) relaxed up to 6 Å on each side of the interface, and the same atoms of each slab alone, for up to three pairs of endings. The values are those of the pair with the highest work of separation less the cost of its two cuts, which is the potential's less what the bare slabs gain in DFT. Band edges are those of the unstrained bulk crystals in HSE06, plus any spin–orbit shift from r²SCAN in VASP, lined up by the atoms' potentials in each slab's middle, and followed to the interface along any field there.", "check_against_measurements": {"summary": "The valence offsets were compared with published measurements on 103 pairs, whatever face was measured, and the conduction offsets on 40, many of them derived from measured gaps. They were 0.91 and 0.93 eV off (root mean square). Half of the valence offsets were within 0.38 eV, but 19 missed by over 1 eV, and the worst by 3.9 eV. Sorted afterwards, those with a face that is said to be made neutral by a partly filled plane, or with a warning of a field, did no better than predicting no change, and those with a gap of over 6 eV were about 1.2 eV off. The work and the dipole are unchecked. About a fifth of the library was added after this comparison: most of its magnets, ordered alloys and semimetals, every crystal of over 24 atoms, and those with Pr, Nd or a noble gas.", "properties": {"valence offset": {"bar": "missed, with a mean error in a change of 0.92 eV, against a bar of 0.35 and 1.76 for predicting no change", "least_change_taken_as_resolved": "0.95 eV"}, "conduction offset": {"bar": "missed, with a mean error in a change of 0.70 eV, against a bar of 0.35 and 1.42 for predicting no change", "least_change_taken_as_resolved": "0.95 eV"}}}, "warnings": ["Only those faces of La₂SiO₅ that have small cells were tried, so it may have one of lower energy.", "Nothing tests how far the two crystals would react in time, or whether this interface could be grown. Other faces, endings or oxygen contents can give very different values."], "caution": "Some of these results are doubtful; see the notes after them.", "substrate": {"formula": "YF3", "space_group": "Pnma", "lattice_lengths_A": [6.37, 6.835, 4.34], "face": "(101)", "cells_in_the_ending": 1, "outer_planes_before_relaxing": "F, F at 0.6 Å, F₂ at 1.0 Å, Y at 1.3 Å (the cut goes through a plane of F₂, and leaves it partly filled, with F)", "on_the_relaxed_bare_face": "each element's outermost atom lies at a depth of 0.0 Å for F and 1.3 Å for Y", "hse06_gap_eV": 10.31, "r2scan_rvv10_gap_without_spin_orbit_coupling_eV": 8.72, "spin_orbit_coupling_included": true, "bare_ionisation_energy_eV": 10.91, "bare_electron_affinity_eV": 0.6}, "film": {"formula": "La2SiO5", "space_group": "P2_1/c", "lattice_lengths_A": [9.279, 7.502, 7.012], "face": "(100)", "cells_in_the_ending": 1, "outer_planes_before_relaxing": "La₂O₂, O₂ at 0.4 Å, Si₂O₂ at 1.0 Å, O₄ at 2.6 Å", "on_the_relaxed_bare_face": "each element's outermost atom lies at a depth of 0.0 Å for O, 0.1 Å for La and 0.7 Å for Si", "note": "The lattice lengths are the unstrained crystal's, and the bare levels the strained film's.", "hse06_gap_eV": 6.24, "r2scan_rvv10_gap_without_spin_orbit_coupling_eV": 5.07, "spin_orbit_coupling_included": true, "bare_ionisation_energy_eV": 5.93, "bare_electron_affinity_eV": -0.31}, "fit": "1 cell of La₂SiO₅(100) on 1 of YF₃(101), with [001] along [010], in 52.7 Å² and 192 atoms; the film is strained by +2.8% and −2.5% in the plane and +0.3% along its normal", "values": {"valence_offset_eV": 3.42, "conduction_offset_eV": -0.65, "work_of_separation_J_per_m2": 1.23, "shortest_distance_across_A": 2.19, "interface_dipole_eV": -1.56, "alignment": "straddling (type I), with the lower conduction edge in La₂SiO₅ and the higher valence edge in La₂SiO₅"}, "standard_errors": {}, "definitions": {"valence_offset_eV": "The film's valence edge less the substrate's.", "conduction_offset_eV": "The film's conduction edge less the substrate's.", "work_of_separation_J_per_m2": "The energy to part the interface into two relaxed slabs, with the film still strained.", "shortest_distance_across_A": "The shortest distance between an atom of the substrate and one of the film.", "interface_dipole_eV": "How far joining raises the film's levels against the substrate's, from where a common vacuum level puts them."}, "search": ["the learned potential PET-MAD, with D3's dispersion, relaxed 32 placings, and has a work of separation of 1.26 J/m² for this one", "YF₃ ends, before relaxing and in one cell of its face, in F, F at 0.6 Å, F₂ at 1.0 Å, Y at 1.3 Å (the cut goes through a plane of F₂, and leaves it partly filled, with F)", "La₂SiO₅ ends, before relaxing and in one cell of its face, in La₂O₂, O₂ at 0.4 Å, Si₂O₂ at 1.0 Å, O₄ at 2.6 Å"], "other_endings": [], "bonding": "shortest distance across 2.19 Å (O–Y, the film's atom first); contacts within 1.17 times their covalent radii and 0.7 Å of both atoms' shortest: O–Y 3.8 per nm² at 2.19–2.26 Å, La–F 9.5 per nm² at 2.49–2.75 Å", "structure": {"cell_A": [[6.835, 0.0, 0.0], [0.0, 7.708, 0.0], [0.0, 0.0, 61.44]], "symbols": "F F F F Y Y F F F F Y Y F F F F F F F F Y Y F F F F Y Y F F F F F F F F Y Y F F F F Y Y F F F F F F F F Y Y F F F F Y Y F F F F F F F F Y Y F F F F Y Y F F F F F F F F Y Y F F F F Y Y F F F F O O La La O O Si Si O O O O O O La La La La O O O O O O Si Si O O La La O O O O La La O O Si Si O O O O O O La La La La O O O O O O Si Si O O La La O O O O La La O O Si Si O O O O O O La La La La O O O O O O Si Si O O La La O O", "substrate_atoms": 96, "positions_from_the_learned_potential_A": [[1.71, 5.77, 6.93], [1.71, 2.04, 7.47], [3.79, 0.32, 7.7], [6.47, 0.32, 7.7], [1.71, 4.05, 8.27], [1.71, 7.63, 8.37], [3.89, 3.42, 8.49], [6.36, 3.42, 8.49], [3.09, 5.75, 9.05], [0.33, 5.75, 9.05], [5.13, 1.41, 9.04], [5.13, 4.99, 9.67], [2.98, 1.25, 9.89], [0.44, 1.25, 9.88], [5.13, 7.21, 10.28], [1.71, 3.67, 10.46], [5.13, 2.98, 10.83], [1.71, 7.03, 11.16], [3.86, 5.31, 11.5], [6.39, 5.31, 11.5], [1.71, 1.48, 11.76], [1.71, 5.08, 12.27], [3.86, 0.91, 12.31], [6.39, 0.91, 12.31], [2.99, 3.23, 12.67], [0.43, 3.23, 12.67], [5.13, 6.76, 12.74], [5.13, 2.6, 13.19], [2.99, 6.51, 13.52], [0.43, 6.51, 13.52], [5.13, 4.8, 13.91], [1.71, 1.16, 14.06], [5.13, 0.53, 14.52], [1.71, 4.6, 14.67], [3.85, 2.89, 15.07], [6.4, 2.89, 15.07], [1.71, 6.79, 15.39], [1.71, 2.63, 15.84], [3.85, 6.17, 15.91], [6.4, 6.17, 15.91], [2.99, 0.78, 16.26], [0.43, 0.78, 16.26], [5.13, 4.32, 16.33], [5.13, 0.16, 16.78], [2.99, 4.06, 17.1], [0.43, 4.06, 17.1], [5.13, 2.35, 17.5], [1.71, 6.43, 17.65], [5.13, 5.79, 18.11], [1.71, 2.16, 18.26], [3.85, 0.45, 18.65], [6.4, 0.45, 18.65], [1.71, 4.35, 18.98], [1.71, 0.19, 19.43], [3.85, 3.72, 19.5], [6.4, 3.72, 19.5], [2.99, 6.05, 19.85], [0.43, 6.05, 19.85], [5.13, 1.88, 19.92], [5.13, 5.42, 20.37], [2.99, 1.62, 20.69], [0.43, 1.62, 20.69], [5.13, 7.62, 21.08], [1.71, 3.98, 21.24], [5.13, 3.35, 21.7], [1.71, 7.42, 21.85], [3.85, 5.71, 22.24], [6.4, 5.71, 22.24], [1.71, 1.91, 22.56], [1.7, 5.46, 22.96], [3.84, 1.27, 23.11], [6.42, 1.27, 23.13], [2.97, 3.61, 23.43], [0.44, 3.61, 23.44], [5.13, 7.14, 23.54], [5.12, 2.96, 23.91], [2.99, 6.82, 24.33], [0.42, 6.82, 24.36], [5.13, 5.17, 24.71], [1.75, 1.46, 24.85], [5.11, 0.72, 25.37], [1.7, 4.99, 25.6], [3.81, 3.19, 25.75], [6.4, 3.19, 25.75], [1.75, 7.21, 26.16], [1.68, 2.97, 26.59], [3.8, 6.48, 26.94], [6.56, 6.45, 27.1], [2.94, 1.14, 27.22], [0.45, 1.13, 27.08], [5.1, 4.58, 26.97], [5.18, 0.45, 27.98], [2.96, 4.14, 27.96], [0.34, 4.11, 27.97], [5.02, 2.62, 28.18], [5.06, 5.26, 29.01], [4.08, 4.1, 54.32], [0.65, 4.51, 54.34], [3.94, 1.76, 54.43], [0.52, 6.86, 54.43], [6.19, 2.01, 54.5], [2.77, 6.6, 54.51], [3.86, 5.61, 53.8], [0.44, 3.01, 53.8], [1.75, 2.0, 53.74], [5.16, 6.63, 53.75], [3.57, 5.41, 52.16], [0.16, 3.21, 52.16], [4.0, 1.45, 52.17], [0.58, 7.16, 52.17], [1.67, 1.41, 51.27], [5.09, 7.21, 51.27], [4.81, 3.43, 51.07], [1.4, 5.2, 51.06], [2.57, 3.35, 50.18], [5.99, 5.27, 50.18], [2.87, 7.28, 50.06], [6.29, 1.34, 50.06], [4.89, 2.94, 48.61], [1.48, 5.68, 48.6], [2.67, 6.81, 48.51], [6.08, 1.82, 48.52], [0.52, 2.65, 47.92], [3.94, 5.97, 47.91], [2.76, 3.6, 47.73], [6.18, 5.03, 47.73], [2.39, 0.32, 47.52], [5.8, 0.6, 47.52], [1.21, 4.45, 45.98], [4.62, 4.18, 45.97], [0.83, 1.17, 45.77], [4.25, 7.45, 45.77], [3.07, 2.12, 45.58], [6.5, 6.51, 45.58], [0.93, 5.67, 44.98], [4.35, 2.95, 44.98], [5.54, 1.83, 44.89], [2.12, 6.79, 44.89], [0.73, 5.24, 43.41], [4.15, 3.39, 43.41], [1.02, 1.37, 43.31], [4.44, 7.25, 43.31], [5.62, 1.42, 42.42], [2.21, 7.2, 42.42], [1.92, 3.35, 42.27], [5.34, 5.28, 42.26], [6.52, 3.4, 41.37], [3.1, 5.23, 41.37], [6.81, 7.24, 41.27], [3.39, 1.38, 41.27], [2.01, 2.94, 39.8], [5.42, 5.68, 39.79], [6.61, 6.81, 39.7], [3.19, 1.82, 39.7], [4.47, 2.65, 39.1], [1.05, 5.97, 39.1], [6.71, 3.6, 38.91], [3.29, 5.03, 38.91], [6.34, 0.32, 38.7], [2.91, 0.6, 38.7], [5.16, 4.45, 37.16], [1.73, 4.18, 37.16], [4.78, 1.17, 36.95], [1.37, 7.45, 36.95], [0.18, 2.12, 36.76], [3.61, 6.51, 36.77], [4.88, 5.67, 36.16], [1.46, 2.95, 36.16], [2.65, 1.83, 36.07], [6.07, 6.79, 36.07], [4.71, 5.21, 34.61], [1.24, 3.41, 34.62], [4.97, 1.36, 34.48], [1.47, 7.25, 34.53], [2.61, 1.46, 33.62], [6.09, 7.18, 33.51], [5.88, 3.3, 33.4], [2.51, 5.34, 33.47], [3.62, 3.36, 32.59], [0.44, 5.14, 32.59], [3.5, 7.44, 32.41], [0.41, 1.3, 32.28], [5.95, 3.01, 30.9], [2.72, 5.62, 30.74], [3.85, 6.82, 30.93], [0.24, 1.8, 30.71], [1.52, 2.71, 30.28], [5.26, 6.1, 31.35], [3.7, 3.35, 30.24], [0.34, 5.22, 30.29], [3.89, 0.21, 29.75], [6.68, 0.6, 29.71]], "relaxed_positions_A": [[1.71, 5.77, 6.93], [1.71, 2.04, 7.47], [3.79, 0.32, 7.7], [6.47, 0.32, 7.7], [1.71, 4.05, 8.27], [1.71, 7.63, 8.37], [3.89, 3.42, 8.49], [6.36, 3.42, 8.49], [3.09, 5.75, 9.05], [0.33, 5.75, 9.05], [5.13, 1.41, 9.04], [5.13, 4.99, 9.67], [2.98, 1.25, 9.89], [0.44, 1.25, 9.88], [5.13, 7.21, 10.28], [1.71, 3.67, 10.46], [5.13, 2.98, 10.83], [1.71, 7.03, 11.16], [3.86, 5.31, 11.5], [6.39, 5.31, 11.5], [1.71, 1.48, 11.76], [1.71, 5.08, 12.27], [3.86, 0.91, 12.31], [6.39, 0.91, 12.31], [2.99, 3.23, 12.67], [0.43, 3.23, 12.67], [5.13, 6.76, 12.74], [5.13, 2.6, 13.19], [2.99, 6.51, 13.52], [0.43, 6.51, 13.52], [5.13, 4.8, 13.91], [1.71, 1.16, 14.06], [5.13, 0.53, 14.52], [1.71, 4.6, 14.67], [3.85, 2.89, 15.07], [6.4, 2.89, 15.07], [1.71, 6.79, 15.39], [1.71, 2.63, 15.84], [3.85, 6.17, 15.91], [6.4, 6.17, 15.91], [2.99, 0.78, 16.26], [0.43, 0.78, 16.26], [5.13, 4.32, 16.33], [5.13, 0.16, 16.78], [2.99, 4.06, 17.1], [0.43, 4.06, 17.1], [5.13, 2.35, 17.5], [1.71, 6.43, 17.65], [5.13, 5.79, 18.11], [1.71, 2.16, 18.26], [3.85, 0.45, 18.65], [6.4, 0.45, 18.65], [1.71, 4.35, 18.98], [1.71, 0.19, 19.43], [3.85, 3.72, 19.5], [6.4, 3.72, 19.5], [2.99, 6.05, 19.85], [0.43, 6.05, 19.85], [5.13, 1.88, 19.92], [5.13, 5.42, 20.37], [2.99, 1.62, 20.69], [0.43, 1.62, 20.69], [5.13, 7.62, 21.08], [1.71, 3.98, 21.24], [5.13, 3.35, 21.7], [1.71, 7.42, 21.85], [3.85, 5.71, 22.24], [6.4, 5.71, 22.24], [1.71, 1.91, 22.56], [1.71, 5.45, 23.01], [3.84, 1.25, 23.07], [6.42, 1.25, 23.09], [2.98, 3.6, 23.42], [0.44, 3.6, 23.43], [5.13, 7.13, 23.54], [5.12, 2.91, 23.94], [2.99, 6.84, 24.32], [0.42, 6.84, 24.35], [5.13, 5.16, 24.68], [1.74, 1.48, 24.84], [5.11, 0.79, 25.29], [1.71, 5.0, 25.54], [3.81, 3.2, 25.75], [6.42, 3.2, 25.75], [1.75, 7.24, 26.15], [1.68, 2.98, 26.61], [3.81, 6.5, 26.89], [6.56, 6.47, 27.03], [2.94, 1.15, 27.21], [0.44, 1.15, 27.07], [5.11, 4.59, 26.96], [5.19, 0.44, 28.04], [2.99, 4.17, 27.94], [0.34, 4.14, 27.95], [5.03, 2.62, 28.16], [5.09, 5.38, 28.95], [4.06, 4.1, 54.34], [0.64, 4.51, 54.35], [3.93, 1.75, 54.44], [0.51, 6.86, 54.45], [6.18, 2.01, 54.52], [2.76, 6.6, 54.52], [3.85, 5.61, 53.82], [0.43, 3.01, 53.82], [1.74, 2.0, 53.76], [5.15, 6.62, 53.77], [3.56, 5.41, 52.18], [0.15, 3.21, 52.18], [3.99, 1.45, 52.19], [0.57, 7.16, 52.19], [1.66, 1.41, 51.29], [5.08, 7.21, 51.29], [4.8, 3.42, 51.09], [1.38, 5.2, 51.08], [2.56, 3.35, 50.2], [5.98, 5.27, 50.2], [2.86, 7.28, 50.08], [6.28, 1.34, 50.08], [4.88, 2.94, 48.63], [1.46, 5.68, 48.62], [2.65, 6.81, 48.53], [6.07, 1.82, 48.53], [0.51, 2.65, 47.93], [3.93, 5.97, 47.93], [2.75, 3.59, 47.75], [6.16, 5.02, 47.75], [2.38, 0.32, 47.54], [5.79, 0.6, 47.54], [1.2, 4.45, 46.0], [4.61, 4.17, 45.99], [0.82, 1.17, 45.79], [4.24, 7.45, 45.78], [3.06, 2.12, 45.6], [6.48, 6.51, 45.6], [0.92, 5.67, 45.0], [4.33, 2.95, 45.0], [5.52, 1.83, 44.9], [2.11, 6.79, 44.9], [0.72, 5.23, 43.43], [4.14, 3.39, 43.43], [1.01, 1.37, 43.33], [4.43, 7.25, 43.33], [5.61, 1.42, 42.43], [2.2, 7.2, 42.44], [1.9, 3.35, 42.28], [5.32, 5.27, 42.28], [6.51, 3.39, 41.39], [3.09, 5.23, 41.39], [6.8, 7.24, 41.28], [3.38, 1.38, 41.28], [1.99, 2.94, 39.81], [5.41, 5.68, 39.81], [6.6, 6.81, 39.72], [3.18, 1.82, 39.72], [4.46, 2.65, 39.12], [1.04, 5.97, 39.11], [6.7, 3.59, 38.93], [3.28, 5.02, 38.93], [6.32, 0.32, 38.72], [2.9, 0.6, 38.72], [5.14, 4.45, 37.18], [1.72, 4.17, 37.18], [4.77, 1.17, 36.97], [1.35, 7.45, 36.97], [0.17, 2.12, 36.78], [3.6, 6.51, 36.79], [4.87, 5.67, 36.18], [1.45, 2.95, 36.18], [2.64, 1.83, 36.09], [6.06, 6.79, 36.09], [4.7, 5.2, 34.62], [1.22, 3.41, 34.63], [4.97, 1.37, 34.46], [1.45, 7.24, 34.52], [2.61, 1.46, 33.64], [6.08, 7.17, 33.53], [5.87, 3.3, 33.4], [2.5, 5.34, 33.5], [3.61, 3.35, 32.57], [0.44, 5.14, 32.59], [3.5, 7.43, 32.43], [0.42, 1.3, 32.28], [5.95, 3.0, 30.87], [2.7, 5.64, 30.71], [3.84, 6.83, 30.94], [0.26, 1.79, 30.7], [1.53, 2.7, 30.23], [5.24, 6.07, 31.34], [3.7, 3.39, 30.24], [0.33, 5.21, 30.31], [3.89, 0.24, 29.79], [6.71, 0.57, 29.71]], "largest_force_eV_per_A": 0.075}, "notes_on_the_results": {"warnings": ["YF₃'s bare levels, and so the dipole, are those of its partly filled plane, and may be far from a real surface's. So may the line-up, where the crystals hardly bond."]}, "run_times": ["structure search with the learned potential PET-MAD and D3 (192 atoms): 551 s on 16 vCPUs (Intel Xeon).", "r²SCAN+rVV10 potentials and edges of a bulk crystal in our DFT code, 2 runs (16 to 32 atoms): 5 to 19 s each on 16 vCPUs (AMD EPYC, Intel Xeon).", "HSE06 band edges of a bulk crystal in our DFT code (16 atoms): 9 s on 16 vCPUs (Intel Xeon).", "HSE06 band edges of a bulk crystal in our DFT code (32 atoms): 12 s on 60 vCPUs (AMD EPYC).", "r²SCAN+rVV10 relaxation of a slab in our DFT code, 3 runs (96 to 192 atoms): 59 to 887 s each on 16 vCPUs (Intel Xeon).", "r²SCAN+rVV10 single point of a slab in our DFT code, 3 runs (96 to 192 atoms): 71 to 616 s each on 16 vCPUs (Intel Xeon)."]}